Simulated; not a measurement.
{"title": "O dissolved in orthorhombic MoN, between its sites and at its vacancies", "series": ["Light impurities in orthorhombic MoN, at N vacancies", "Light impurities in orthorhombic MoN, between the sites", "O in conducting nitrides, at vacancies", "O in conducting nitrides, between the sites"], "method": "Plane-wave PAW DFT in VASP 6.6.1, in a neutral periodic cell of the ideal crystal, of fixed size, with no spin–orbit coupling. The supercells have no spin, though PBEsol tested the guest's main structures for a moment. The learned potentials PET-MAD-S 1.6 and PET-OMAD-S 1.0 proposed structures and shaped the optimiser's steps, and give none of the values. r²SCAN relaxed them with quicker settings: a coarse 2×2×2 k-mesh, a smearing of 0.2 eV, a cutoff of 400 eV, and softer PAW datasets, some with fewer semicore shells. Those also gave the guest's force constants, by central differences with the host held still. Its final energies are single points at 500 eV, with the recommended or harder datasets, on a 6×6×5 mesh in the coarse mesh's density (Harris's energy), extrapolated from a smearing of 0.1 eV to none. For those each structure was given any symmetry that it had within 0.1 Å, and stretched to those datasets' lattice, which was relaxed at 800 eV. r²SCAN+rVV10, PBEsol and RPBE gave single points at those structures on the coarse mesh, stretched to each one's own lattice (for r²SCAN+rVV10 only to first order, by the pressure), and take r²SCAN's correction for the mesh and its force constants. Each relaxed its own gases and elements.", "search": "Each potential relaxed the guest from starts all over the crystal and within 2.8 Å of each vacancy, and shook the lowest forms. Forms with a neighbour of another element in the vacancy, and the guest at that neighbour's site, were also sought. r²SCAN screened the unlike low ones by single points, and relaxed the likeliest. A lower form can be missed, and the guest meets no other defect or guest. Twenty random cases were searched again, harder and from another seed but with the same potentials. They gave no lower interstitial, and one trap that was 0.04 eV lower. ", "definitions": "A solution energy is that of putting one guest atom in the crystal, in the lowest form found, and is positive where that costs energy. It's static unless it has the zero-point energies, of the guest and the gas alone. At a vacancy the guest may take the empty site or lie beside it, and the removed atom joins its own pure element (body-centred cubic Mo; N₂ gas), so those energies are lower in a crystal that is poor in that element, and the sites are not for one equilibrium. A binding energy is that gained when an interstitial guest meets a vacancy that is already there. A solubility is the guests per host atom in equilibrium with 1 bar of each named gas, for an ideal gas and guests that don't meet. Above about −2 it only says how far the guest's activity must fall for the solution to be dilute, and any compound that the guest forms with the host would cap it. Values at a temperature count the guest's own harmonic vibrations and its equivalent places, but not the host's vibrations, expansion, melting or changes of phase, which can be worth a decade or two. A relaxation volume is the defect's swelling of the crystal at a fixed shape: the rise in the cell's pressure times its volume, over the bulk modulus for an even scaling of the perfect crystal. A free crystal's can differ much where the crystal is anisotropic or its atoms shift under pressure, and a small one even in sign. The strain energy is roughly what the even swelling would release, and hasn't been taken off.", "known_errors": "We found no sound measurement for this sort of guest and host, so these values are unchecked. In tests, a still finer mesh moved solution and binding energies by up to 0.07 eV (6%) in eight cases, harder datasets at 600 eV by up to 0.04 eV (1%) in six, and a self-consistent density moved five solution energies by up to 0.03 eV (1%). Seventeen metals' vacancies were within 3% of a second program's. The fine mesh's own correction can be 0.6 eV (20 to 60%), so the other methods, which borrow it, aren't wholly independent. The cell's size wasn't tested. Relaxation volumes come from the coarse mesh, and were up to 12% off for five interstitials, and probably about 20% for copper's vacancy, though one doubtful test gave 50%.", "doubts": ["Some of these results are doubtful; see the notes after them."], "host": {"name": "orthorhombic MoN", "structure": "MnP type, a distortion of the NiAs stacking, as a model of the hexagonal δ phase, which is unstable at 0 K in r²SCAN", "space_group": "Pnma (62)", "r²SCAN lattice constants, Å": [5.625, 2.857, 5.024], "r²SCAN bulk modulus, under a uniform stretch with no relaxation, GPa": 370, "supercell": "96 sites, about 10 Å or more from their images", "formation energy, eV per atom": {"r²SCAN": -0.5, "r²SCAN+rVV10": -0.58, "PBEsol": -0.61, "RPBE": -0.23}, "r²SCAN mean Bader charges, e": {"Mo": 1.46, "N": -1.46}}, "forms": {"as an interstitial": {"solution energy, eV": {"from O₂ gas": {"static": {"r²SCAN": 0.84, "r²SCAN+rVV10": 0.84, "PBEsol": 1.25, "RPBE": 1.34}, "with zero-point energies": {"r²SCAN": 0.86, "r²SCAN+rVV10": 0.85, "PBEsol": 1.27, "RPBE": 1.36}}, "from H₂O, leaving H₂": {"static": {"r²SCAN": 3.33, "r²SCAN+rVV10": 3.32, "PBEsol": 3.88, "RPBE": 3.7}, "with zero-point energies": {"r²SCAN": 3.09, "r²SCAN+rVV10": 3.09, "PBEsol": 3.65, "RPBE": 3.48}}}, "agreement": "r²SCAN, r²SCAN+rVV10, PBEsol and RPBE put the static solution energy from O₂ gas from 0.84 to 1.34 eV, a spread of 60% of r²SCAN's value.", "log₁₀ of the solubility in this form": {"under O₂": {"100 °C": {"r²SCAN": -16.0, "r²SCAN+rVV10": -15.9, "PBEsol": -21.5, "RPBE": -22.7}, "400 °C": {"r²SCAN": -10.8, "r²SCAN+rVV10": -10.8, "PBEsol": -13.9, "RPBE": -14.6}, "800 °C": {"r²SCAN": -8.4, "r²SCAN+rVV10": -8.4, "PBEsol": -10.3, "RPBE": -10.7}}, "under H₂O and H₂": {"100 °C": {"r²SCAN": -44.3, "r²SCAN+rVV10": -44.2, "PBEsol": -51.8, "RPBE": -49.5}, "400 °C": {"r²SCAN": -25.4, "r²SCAN+rVV10": -25.3, "PBEsol": -29.6, "RPBE": -28.3}, "800 °C": {"r²SCAN": -16.4, "r²SCAN+rVV10": -16.4, "PBEsol": -19.1, "RPBE": -18.3}}}, "r²SCAN's lowest form": {"form": "The guest is on a site of N, 0.05 Å from its centre. Site with no atom of its own within 0.7 Å: N (3.4 Å from the guest). An atom of N (2.8 Å from the guest) lies off the sites, or shares one. An atom of N (3.9 Å from the guest) lies off the sites, or shares one.", "guest's nearest atoms' distances, Å": {"Mo": [2.23, 2.26, 2.29, 2.29, 2.36, 2.37], "N": [2.75, 2.83, 2.84, 2.85]}, "guest's Bader charge, e": -1.28, "guest's Bader volume, Å³": 9.8, "quanta of the guest's vibrations, meV": [37, 46, 53], "relaxation volume, Å³": 11.3, "strain energy of the fixed cell, eV": 0.15, "atoms around the guest (x y z from it, Å)": "Mo 1.32 1.53 0.93; Mo 1.35 -1.54 0.96; Mo 1.31 -0.08 -1.87; Mo -1.55 1.54 0.71; Mo -1.45 -1.57 1.00; Mo -1.50 0.21 -1.82; N -2.23 -1.38 -0.83; N -0.01 -2.83 -0.07; N -0.20 1.43 2.44; N -0.01 2.85 -0.10; N -0.05 -1.44 2.58; N -0.07 1.47 -2.57; N -0.20 -1.42 -2.61; N 2.60 -1.43 -0.82; N 2.61 1.43 -0.90; N 2.75 0.03 1.65; N -2.83 -0.02 1.62; N -3.02 1.40 -0.85; Mo 1.31 0.07 3.18"}}, "at the Mo vacancy": "No relaxation of the guest there converged.", "at the N vacancy": {"lone vacancy's formation energy, eV": {"r²SCAN": 2.12, "r²SCAN+rVV10": 2.32, "PBEsol": 2.32, "RPBE": 1.45}, "solution energy, with the making of the vacancy, eV": {"from O₂ gas": {"static": {"r²SCAN": -1.45, "r²SCAN+rVV10": -1.38, "PBEsol": -0.6, "RPBE": -0.99}, "with zero-point energies": {"r²SCAN": -1.43, "r²SCAN+rVV10": -1.36, "PBEsol": -0.58, "RPBE": -0.96}}, "from H₂O, leaving H₂": {"static": {"r²SCAN": 1.03, "r²SCAN+rVV10": 1.11, "PBEsol": 2.04, "RPBE": 1.38}, "with zero-point energies": {"r²SCAN": 0.8, "r²SCAN+rVV10": 0.87, "PBEsol": 1.81, "RPBE": 1.16}}}, "binding energy, eV": {"static": {"r²SCAN": 4.42, "r²SCAN+rVV10": 4.54, "PBEsol": 4.17, "RPBE": 3.77}, "with zero-point energies": {"r²SCAN": 4.41, "r²SCAN+rVV10": 4.54, "PBEsol": 4.16, "RPBE": 3.77}}, "agreement": "r²SCAN, r²SCAN+rVV10, PBEsol and RPBE put the static binding energy from 3.77 to 4.54 eV, a spread of 17% of r²SCAN's value.", "log₁₀ of the vacancies per host atom that would trap half of the guests": {"100 °C": {"r²SCAN": -59.5, "r²SCAN+rVV10": -61.2, "PBEsol": -56.2, "RPBE": -50.8}, "400 °C": {"r²SCAN": -33.0, "r²SCAN+rVV10": -33.9, "PBEsol": -31.1, "RPBE": -28.2}, "800 °C": {"r²SCAN": -20.7, "r²SCAN+rVV10": -21.2, "PBEsol": -19.5, "RPBE": -17.6}}, "in r²SCAN": {"form": "The guest is on a site of N, 0.07 Å from its centre.", "guest's nearest atoms' distances, Å": {"Mo": [2.22, 2.23, 2.24, 2.27, 2.3, 2.3], "N": [2.79, 2.82, 2.88]}, "guest's Bader charge, e": -1.27, "guest's Bader volume, Å³": 9.4, "quanta of the guest's vibrations, meV": [39, 52, 54], "relaxation volume, Å³": 2.0, "strain energy of the fixed cell, eV": 0.0, "atoms around the guest (x y z from it, Å)": "Mo -1.30 -1.52 -0.97; Mo 1.59 -0.02 1.57; Mo -1.29 1.55 -0.98; Mo -1.26 -0.01 1.88; Mo 1.57 1.53 -0.68; Mo 1.59 -1.50 -0.71; N 0.05 -2.79 0.07; N 0.25 -1.42 -2.43; N 0.05 2.88 0.07; N 0.23 1.46 -2.50; N 0.23 1.47 2.50; N 0.25 -1.40 2.57; N -2.53 1.47 0.85; N -2.60 -1.40 0.85; N -2.72 0.02 -1.67; N 2.84 0.01 -1.66; Mo -1.25 -0.02 -3.18; N 3.03 1.47 0.85"}}}, "notes_on_the_results": {"doubts": ["In the lowest interstitial at least one of the host's atoms has left its own site, which may take a high barrier. The values assume that such an atom stays near, though it may go off altogether and leave the guest with a vacancy. By the quicker settings, the guest in the undisturbed crystal lies about 2.4 eV higher, and would have a higher solution energy, a stronger binding to vacancies and perhaps a lower barrier, by up to that much."]}, "run_times": ["a perfect crystal, relaxed in r²SCAN in VASP, 3 runs (1 to 8 atoms): 80 to 1,858 s each on 32 vCPUs (AMD EPYC).", "a perfect crystal, relaxed in PBEsol in VASP, 2 runs (1 to 8 atoms): 40 to 996 s each on 32 vCPUs (AMD EPYC).", "a perfect crystal, relaxed in RPBE in VASP, 2 runs (1 to 8 atoms): 49 to 1,323 s each on 32 vCPUs (AMD EPYC).", "a perfect crystal, relaxed in r²SCAN+rVV10 in VASP, 2 runs (1 to 8 atoms): 50 to 1,572 s each on 32 vCPUs (AMD EPYC).", "a reference gas, relaxed in r²SCAN in VASP, with its vibrations, 4 runs (2 to 3 atoms): 197 to 478 s each on 16 vCPUs (AMD EPYC).", "a reference gas, relaxed in PBEsol in VASP, with its vibrations, 4 runs (2 to 3 atoms): 131 to 297 s each on 16 vCPUs (AMD EPYC, Intel Xeon).", "a reference gas, relaxed in RPBE in VASP, with its vibrations, 4 runs (2 to 3 atoms): 90 to 297 s each on 16 vCPUs (AMD EPYC, Intel Xeon).", "a reference gas, relaxed in r²SCAN+rVV10 in VASP, with its vibrations, 4 runs (2 to 3 atoms): 550 to 1,448 s each on 16 vCPUs (AMD EPYC).", "single points in r²SCAN and r²SCAN+rVV10 in VASP, with Bader charges by critic2, and r²SCAN's levels on the fine mesh, 11 runs (95 to 97 atoms): 2,908 to 10,245 s each on 32 vCPUs (AMD EPYC, Intel Xeon).", "a PBEsol single point in VASP, on the coarse mesh, 11 runs (95 to 97 atoms): 409 to 944 s each on 16 vCPUs (AMD EPYC, Intel Xeon).", "a RPBE single point in VASP, on the coarse mesh, 11 runs (95 to 97 atoms): 516 to 851 s each on 16 vCPUs (AMD EPYC, Intel Xeon).", "a search for forms and paths with the learned potential PET-MAD-S 1.6, which only proposes structures (97 atoms): 5,838 s on 8 vCPUs (AMD EPYC).", "a search for forms and paths with the learned potential PET-OMAD-S 1.0, which only proposes structures (97 atoms): 2,839 s on 8 vCPUs (AMD EPYC).", "the choice of the next runs, with any further paths from the learned potential PET-MAD-S 1.6, 18 runs: 2 to 870 s each on 4 vCPUs (AMD EPYC, Intel Xeon).", "a r²SCAN single point in VASP, to screen a proposed structure, 95 runs (95 to 97 atoms): 360 to 879 s each on 16 vCPUs (AMD EPYC, Intel Xeon).", "a r²SCAN relaxation in VASP, with the guest's force constants, 5 runs (96 to 97 atoms): 2,442 to 4,107 s each on 32 vCPUs (AMD EPYC, Intel Xeon).", "a r²SCAN search for a saddle in VASP, with the guest's force constants and a descent to its ends, 11 runs (97 atoms): 2,422 to 15,593 s each on 32 vCPUs (AMD EPYC, Intel Xeon).", "a r²SCAN search for a saddle in VASP, from an elastic band, with the guest's force constants and a descent to its ends, 3 runs (97 atoms): 2,225 to 16,036 s each on 32 vCPUs (AMD EPYC, Intel Xeon).", "PBEsol single points in VASP, with and without spin, 3 runs (96 to 97 atoms): 1,026 to 1,185 s each on 16 vCPUs (AMD EPYC, Intel Xeon).", "a search for single sites' forms with the learned potential PET-MAD-S 1.6, which only proposes structures, 2 runs (95 atoms): 466 to 624 s each on 4 vCPUs (AMD EPYC).", "a search for single sites' forms with the learned potential PET-OMat-S 1.0, which only proposes structures, 2 runs (95 atoms): 341 to 469 s each on 4 vCPUs (AMD EPYC).", "a r²SCAN relaxation in VASP, 2 runs (95 atoms): 708 to 2,283 s each on 32 vCPUs (Intel Xeon).", "a search for the guest's forms at a vacancy with the learned potential PET-MAD-S 1.6, which only proposes structures, 3 runs (96 atoms): 177 to 687 s each on 8 vCPUs (AMD EPYC).", "a search for the guest's forms at a vacancy with the learned potential PET-OMAD-S 1.0, which only proposes structures, 2 runs (96 atoms): 263 to 321 s each on 8 vCPUs (AMD EPYC)."]}